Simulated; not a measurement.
{"formula": "La2Pt8Sn", "space_group": "Amm2", "property": "plasma frequency and Fermi velocity", "method": {"name": "r²SCAN", "program": "The DFT code and BoltzTraP2 26.3.1", "known_error": "In our tests on 28 metals, its plasma frequencies missed the measured ones by 13% in the median and were mostly too high, most of all in the magnets Fe and FeSn, at 1.7 and 2.6 times the measured."}, "notes": ["BoltzTraP2 interpolated the bands from 1120 irreducible k-points. The sums over the Fermi surface are at 300 K, without spin–orbit coupling. The plasma frequency is Drude's, unscreened. All electrons are taken to have one mean free path λ, which isn't calculated. Correlations that make electrons heavier are left out."], "structure": {"cell": {"a": 4.326, "b": 18.047, "c": 5.606}, "sites": [["La", "4d", 0, 0.128, 0], ["Pt", "2a", 0, 0, 0.4412], ["Pt", "2b", 0.5, 0, 0.149], ["Pt", "4d", 0, 0.2039, 0.4844], ["Pt", "4e", 0.5, 0.1182, 0.455], ["Pt", "4e", 0.5, 0.2534, 0.2332], ["Sn", "2b", 0.5, 0, 0.7089]], "relaxed_in": "r²SCAN", "starting_structure": "a guess, made by putting other elements into a known structure and scaling its cell"}, "values": {"plasma_frequency_eV": 3.57, "rms_fermi_velocity_1e5_m_per_s": 4.66, "resistivity_times_mean_free_path_1e-16_ohm_m2": 19.0, "lowest_plasma_frequency_eV": 2.82, "highest_plasma_frequency_eV": 4.38, "resistivity_times_mean_free_path_along_best_axis_1e-16_ohm_m2": 13.1, "resistivity_times_mean_free_path_along_worst_axis_1e-16_ohm_m2": 28.3}, "ground_state": {"method": "r²SCAN", "program": "dft", "energy_above_hull_meV_per_atom": 27, "magnetic_order": "none"}, "notes_on_the_results": {"notes": ["The plasma frequency is 4.38 eV along a, 3.34 along c and 2.82 along b, with a root mean square of 3.57. On their own k-mesh, these sums have 0.45 states per eV and atom at the Fermi level.", "The resistivity times λ is 13.1 × 10⁻¹⁶ Ω m² along a, 21.9 along c and 28.3 along b, with a harmonic mean of 19.0."]}, "run_times": {"this_property": ["r²SCAN single point with band energies, 8 runs (11 atoms, 240 k-points): from 14 s (bands at 68 k-points) to 53 s (bands at 320 k-points) on 16 vCPUs (AMD EPYC), summing to 5.0 min.", "BoltzTraP2, band interpolation and Boltzmann transport, 4 runs (11 atoms): from 3 s (6 bands, 68 irreducible k-points) to 11 s (7 bands, 1,120 irreducible k-points) on 4 vCPUs (AMD EPYC), summing to 22 s.", "Together these used 81 vCPU-minutes."]}}